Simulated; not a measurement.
{"series": "Selective deposition: HfCp₂Me₂ [bis(cyclopentadienyl)dimethylhafnium] on a layer of SiMe₃(NMe₂) [(dimethylamino)trimethylsilane] on each surface", "what_changes": "the surface", "about": "These values are gathered from the members' own records, and the series may have further members that aren't given here. A pair of members is compared in the methods that have both. The methods disagree on it if two put it in opposite orders, each by more than any stated margin, and it's otherwise too close to tell if one is within that margin. Signs are counted likewise. A percentage is null where the mean size is within the margin. Agreement between methods doesn't show that they're right.", "quantities": [{"quantity": "the whole precursor's adsorption energy on the full layer, in eV", "methods_and_checks": ["Plane-wave PAW DFT on slabs in the DFT code. Learned potentials proposed the structures, r²SCAN+rVV10 converged them, and any other method is a single point on those. Energies have no zero-point terms. Each member has the fastest of its searched reactions, by transition-state theory at 250 °C and 10 Pa, so the sort can change along the series. A product can fall back until its by-product leaves, or until a further step uses it up, which is assumed to take a second. An H atom that splits off an arriving molecule on a metal is assumed not to return. The layer is one packing in a small periodic cell, on an ideal slab, and a missing molecule repeats in every cell. A real layer has a range of gaps, and boundaries and dirt, and can spread aside to make room. A co-reactant can also change it, as by hydrolysing a silane's remaining ligands. So these numbers don't say whether a real film grows. No barrier in a layer has been checked against a measurement. Forty cases on layers were searched again, from another seed and with twice the effort. In r²SCAN+rVV10, 76 bound states moved by 0.06 eV on average (5% of the binding), and three were lower by 0.2 to 0.9 eV. 126 reactions' tops moved by 0.15 eV (13% of their mean distance from the gas's level): 12 were lower by 0.2 to 1.3 eV, and 14 higher by 0.2 to 1.0. So the fastest rate at 250 °C moved over a hundredfold on 17 of 75 faces. Both searches share their potentials and their rules for sites, and can miss the same path. These are calculated steps on ideal slabs, and no forecast of whether or where a film grows, even where the methods agree. A rule that we built on such steps called 22 of 50 published cases of selective deposition rightly (44%), where always saying “no selectivity” gets 25."], "members": [{"member": "amorphous HfO₂ with 6.7 OH per nm²", "r²SCAN+rVV10": -0.76, "rev-vdW-DF2": -0.65, "optB88-vdW": -1.01, "HSE06-D3(BJ)": -0.87, "ωB97M-V": -0.89}, {"member": "amorphous SiO₂ with 4.1 OH per nm²", "r²SCAN+rVV10": -0.58, "rev-vdW-DF2": -0.5, "optB88-vdW": -0.8, "HSE06-D3(BJ)": -0.65, "ωB97M-V": -0.71}, {"member": "bare Ru(0001)", "r²SCAN+rVV10": -0.63, "rev-vdW-DF2": -0.53, "optB88-vdW": -0.76}, {"member": "bare W(110)", "r²SCAN+rVV10": -0.65, "rev-vdW-DF2": -0.57, "optB88-vdW": -0.82}], "agreement": {"margin": 0.1, "all methods": {"on_each_member's_sign": {"agree": 4, "disagree": 0}, "on_each_pair's_order": {"agree": 2, "disagree": 0, "too_close_to_tell": 4}}, "rev-vdW-DF2 against r²SCAN+rVV10": {"on_each_member's_sign": {"agree": 4, "disagree": 0}, "on_each_pair's_order": {"agree": 2, "disagree": 0, "too_close_to_tell": 4}, "mean_difference": 0.0925, "mean_absolute_difference_as_percent_of_the_mean_size": 14.1, "mean_absolute_difference_in_changes_between_members_as_percent_of_their_mean_size": null}, "optB88-vdW against r²SCAN+rVV10": {"on_each_member's_sign": {"agree": 4, "disagree": 0}, "on_each_pair's_order": {"agree": 3, "disagree": 0, "too_close_to_tell": 3}, "mean_difference": -0.193, "mean_absolute_difference_as_percent_of_the_mean_size": 29.4, "mean_absolute_difference_in_changes_between_members_as_percent_of_their_mean_size": null}, "HSE06-D3(BJ) against r²SCAN+rVV10": {"on_each_member's_sign": {"agree": 2, "disagree": 0}, "on_each_pair's_order": {"agree": 1, "disagree": 0}, "mean_difference": -0.09, "mean_absolute_difference_as_percent_of_the_mean_size": 13.4, "mean_absolute_difference_in_changes_between_members_as_percent_of_their_mean_size": 22.2}, "ωB97M-V against r²SCAN+rVV10": {"on_each_member's_sign": {"agree": 2, "disagree": 0}, "on_each_pair's_order": {"agree": 1, "disagree": 0}, "mean_difference": -0.13, "mean_absolute_difference_as_percent_of_the_mean_size": 19.4, "mean_absolute_difference_in_changes_between_members_as_percent_of_their_mean_size": 0.0}}}, {"quantity": "the energy of the fastest reaction's top on the full layer, from the reactants, in eV", "methods_and_checks": ["Plane-wave PAW DFT on slabs in the DFT code. Learned potentials proposed the structures, r²SCAN+rVV10 converged them, and any other method is a single point on those. Energies have no zero-point terms. Each member has the fastest of its searched reactions, by transition-state theory at 250 °C and 10 Pa, so the sort can change along the series. A product can fall back until its by-product leaves, or until a further step uses it up, which is assumed to take a second. An H atom that splits off an arriving molecule on a metal is assumed not to return. The layer is one packing in a small periodic cell, on an ideal slab, and a missing molecule repeats in every cell. A real layer has a range of gaps, and boundaries and dirt, and can spread aside to make room. A co-reactant can also change it, as by hydrolysing a silane's remaining ligands. So these numbers don't say whether a real film grows. No barrier in a layer has been checked against a measurement. Forty cases on layers were searched again, from another seed and with twice the effort. In r²SCAN+rVV10, 76 bound states moved by 0.06 eV on average (5% of the binding), and three were lower by 0.2 to 0.9 eV. 126 reactions' tops moved by 0.15 eV (13% of their mean distance from the gas's level): 12 were lower by 0.2 to 1.3 eV, and 14 higher by 0.2 to 1.0. So the fastest rate at 250 °C moved over a hundredfold on 17 of 75 faces. Both searches share their potentials and their rules for sites, and can miss the same path. These are calculated steps on ideal slabs, and no forecast of whether or where a film grows, even where the methods agree. A rule that we built on such steps called 22 of 50 published cases of selective deposition rightly (44%), where always saying “no selectivity” gets 25."], "members": [{"member": "amorphous HfO₂ with 6.7 OH per nm²", "note": "O–H* + HfCp₂Me₂ → O–Hf(C₅H₅)₂Me* + CH₄. Somewhere on its path other bonds changed too, or an inhibitor was pushed up.", "r²SCAN+rVV10": 1.41, "rev-vdW-DF2": 1.55, "optB88-vdW": 1.12, "HSE06-D3(BJ)": 1.35, "ωB97M-V": 1.38}, {"member": "amorphous SiO₂ with 4.1 OH per nm²", "note": "O–H* + HfCp₂Me₂ → O–Hf(C₅H₅)₂Me* + CH₄. Its top is a constrained structure, and no saddle.", "r²SCAN+rVV10": 1.95, "rev-vdW-DF2": 2.26, "optB88-vdW": 1.77, "HSE06-D3(BJ)": 2.03, "ωB97M-V": 1.57}, {"member": "bare Ru(0001)", "note": "HfCp₂Me₂ → C₁₂H₁₅Hf* + H*, by C–H scission. Somewhere on its path inhibitors have moved across the face, with no barrier calculated for that.", "r²SCAN+rVV10": -0.09, "rev-vdW-DF2": 0.19, "optB88-vdW": -0.01}, {"member": "bare W(110)", "note": "HfCp₂Me₂ → Hf(C₅H₅)₂Me* + Me*. Its product has a HfC₁₁H₁₃ with no bond to the face or the layer. Whether that would stay wasn't calculated. Somewhere on its path inhibitors have moved across the face, with no barrier calculated for that.", "r²SCAN+rVV10": 1.35, "rev-vdW-DF2": 1.39, "optB88-vdW": 1.09}], "agreement": {"margin": 0.1, "all methods": {"on_each_member's_sign": {"agree": 3, "disagree": 0, "too_close_to_tell": 1}, "on_each_pair's_order": {"agree": 5, "disagree": 0, "too_close_to_tell": 1}}, "rev-vdW-DF2 against r²SCAN+rVV10": {"on_each_member's_sign": {"agree": 3, "disagree": 0, "too_close_to_tell": 1}, "on_each_pair's_order": {"agree": 5, "disagree": 0, "too_close_to_tell": 1}, "mean_difference": 0.192, "mean_absolute_difference_as_percent_of_the_mean_size": 16.0, "mean_absolute_difference_in_changes_between_members_as_percent_of_their_mean_size": 15.4}, "optB88-vdW against r²SCAN+rVV10": {"on_each_member's_sign": {"agree": 3, "disagree": 0, "too_close_to_tell": 1}, "on_each_pair's_order": {"agree": 5, "disagree": 0, "too_close_to_tell": 1}, "mean_difference": -0.162, "mean_absolute_difference_as_percent_of_the_mean_size": 16.9, "mean_absolute_difference_in_changes_between_members_as_percent_of_their_mean_size": 19.3}, "HSE06-D3(BJ) against r²SCAN+rVV10": {"on_each_member's_sign": {"agree": 2, "disagree": 0}, "on_each_pair's_order": {"agree": 1, "disagree": 0}, "mean_difference": 0.01, "mean_absolute_difference_as_percent_of_the_mean_size": 4.2, "mean_absolute_difference_in_changes_between_members_as_percent_of_their_mean_size": 25.9}, "ωB97M-V against r²SCAN+rVV10": {"on_each_member's_sign": {"agree": 2, "disagree": 0}, "on_each_pair's_order": {"agree": 1, "disagree": 0}, "mean_difference": -0.205, "mean_absolute_difference_as_percent_of_the_mean_size": 12.2, "mean_absolute_difference_in_changes_between_members_as_percent_of_their_mean_size": 64.8}}}, {"quantity": "the whole precursor's adsorption energy on the layer with one molecule missing, in eV", "methods_and_checks": ["Plane-wave PAW DFT on slabs in the DFT code. Learned potentials proposed the structures, r²SCAN+rVV10 converged them, and any other method is a single point on those. Energies have no zero-point terms. Each member has the fastest of its searched reactions, by transition-state theory at 250 °C and 10 Pa, so the sort can change along the series. A product can fall back until its by-product leaves, or until a further step uses it up, which is assumed to take a second. An H atom that splits off an arriving molecule on a metal is assumed not to return. The layer is one packing in a small periodic cell, on an ideal slab, and a missing molecule repeats in every cell. A real layer has a range of gaps, and boundaries and dirt, and can spread aside to make room. A co-reactant can also change it, as by hydrolysing a silane's remaining ligands. So these numbers don't say whether a real film grows. No barrier in a layer has been checked against a measurement. Forty cases on layers were searched again, from another seed and with twice the effort. In r²SCAN+rVV10, 76 bound states moved by 0.06 eV on average (5% of the binding), and three were lower by 0.2 to 0.9 eV. 126 reactions' tops moved by 0.15 eV (13% of their mean distance from the gas's level): 12 were lower by 0.2 to 1.3 eV, and 14 higher by 0.2 to 1.0. So the fastest rate at 250 °C moved over a hundredfold on 17 of 75 faces. Both searches share their potentials and their rules for sites, and can miss the same path. These are calculated steps on ideal slabs, and no forecast of whether or where a film grows, even where the methods agree. A rule that we built on such steps called 22 of 50 published cases of selective deposition rightly (44%), where always saying “no selectivity” gets 25."], "members": [{"member": "amorphous HfO₂ with 6.7 OH per nm²", "r²SCAN+rVV10": -1.05, "rev-vdW-DF2": -0.87, "optB88-vdW": -1.28, "HSE06-D3(BJ)": -1.28, "ωB97M-V": -1.25}, {"member": "amorphous SiO₂ with 4.1 OH per nm²", "r²SCAN+rVV10": -0.78, "rev-vdW-DF2": -0.7, "optB88-vdW": -1.03, "HSE06-D3(BJ)": -0.86, "ωB97M-V": -0.89}, {"member": "bare Ru(0001)", "r²SCAN+rVV10": -1.62, "rev-vdW-DF2": -1.14, "optB88-vdW": -1.02}, {"member": "bare W(110)", "r²SCAN+rVV10": -1.9, "rev-vdW-DF2": -1.6, "optB88-vdW": -1.55}], "agreement": {"margin": 0.1, "all methods": {"on_each_member's_sign": {"agree": 4, "disagree": 0}, "on_each_pair's_order": {"agree": 4, "disagree": 1, "too_close_to_tell": 1}}, "rev-vdW-DF2 against r²SCAN+rVV10": {"on_each_member's_sign": {"agree": 4, "disagree": 0}, "on_each_pair's_order": {"agree": 6, "disagree": 0}, "mean_difference": 0.26, "mean_absolute_difference_as_percent_of_the_mean_size": 19.4, "mean_absolute_difference_in_changes_between_members_as_percent_of_their_mean_size": 33.6}, "optB88-vdW against r²SCAN+rVV10": {"on_each_member's_sign": {"agree": 4, "disagree": 0}, "on_each_pair's_order": {"agree": 4, "disagree": 1, "too_close_to_tell": 1}, "mean_difference": 0.117, "mean_absolute_difference_as_percent_of_the_mean_size": 26.7, "mean_absolute_difference_in_changes_between_members_as_percent_of_their_mean_size": 79.6}, "HSE06-D3(BJ) against r²SCAN+rVV10": {"on_each_member's_sign": {"agree": 2, "disagree": 0}, "on_each_pair's_order": {"agree": 1, "disagree": 0}, "mean_difference": -0.155, "mean_absolute_difference_as_percent_of_the_mean_size": 16.9, "mean_absolute_difference_in_changes_between_members_as_percent_of_their_mean_size": 55.6}, "ωB97M-V against r²SCAN+rVV10": {"on_each_member's_sign": {"agree": 2, "disagree": 0}, "on_each_pair's_order": {"agree": 1, "disagree": 0}, "mean_difference": -0.155, "mean_absolute_difference_as_percent_of_the_mean_size": 16.9, "mean_absolute_difference_in_changes_between_members_as_percent_of_their_mean_size": 33.3}}}, {"quantity": "the energy of the fastest reaction's top on the layer with one molecule missing, from the reactants, in eV", "methods_and_checks": ["Plane-wave PAW DFT on slabs in the DFT code. Learned potentials proposed the structures, r²SCAN+rVV10 converged them, and any other method is a single point on those. Energies have no zero-point terms. Each member has the fastest of its searched reactions, by transition-state theory at 250 °C and 10 Pa, so the sort can change along the series. A product can fall back until its by-product leaves, or until a further step uses it up, which is assumed to take a second. An H atom that splits off an arriving molecule on a metal is assumed not to return. The layer is one packing in a small periodic cell, on an ideal slab, and a missing molecule repeats in every cell. A real layer has a range of gaps, and boundaries and dirt, and can spread aside to make room. A co-reactant can also change it, as by hydrolysing a silane's remaining ligands. So these numbers don't say whether a real film grows. No barrier in a layer has been checked against a measurement. Forty cases on layers were searched again, from another seed and with twice the effort. In r²SCAN+rVV10, 76 bound states moved by 0.06 eV on average (5% of the binding), and three were lower by 0.2 to 0.9 eV. 126 reactions' tops moved by 0.15 eV (13% of their mean distance from the gas's level): 12 were lower by 0.2 to 1.3 eV, and 14 higher by 0.2 to 1.0. So the fastest rate at 250 °C moved over a hundredfold on 17 of 75 faces. Both searches share their potentials and their rules for sites, and can miss the same path. These are calculated steps on ideal slabs, and no forecast of whether or where a film grows, even where the methods agree. A rule that we built on such steps called 22 of 50 published cases of selective deposition rightly (44%), where always saying “no selectivity” gets 25."], "members": [{"member": "amorphous HfO₂ with 6.7 OH per nm²", "note": "O–H* + HfCp₂Me₂ → O–Hf(C₅H₅)₂Me* + CH₄.", "r²SCAN+rVV10": 0.18, "rev-vdW-DF2": 0.29, "optB88-vdW": -0.03, "HSE06-D3(BJ)": -0.01, "ωB97M-V": 0.21}, {"member": "amorphous SiO₂ with 4.1 OH per nm²", "note": "O–H* + HfCp₂Me₂ → O–Hf(C₅H₅)₂Me* + CH₄.", "r²SCAN+rVV10": 0.25, "rev-vdW-DF2": 0.4, "optB88-vdW": 0.07, "HSE06-D3(BJ)": 0.29, "ωB97M-V": 0.23}, {"member": "bare Ru(0001)", "note": "HfCp₂Me₂ → C₁₂H₁₅Hf* + H*, by C–H scission. Somewhere on its path inhibitors have moved across the face, with no barrier calculated for that.", "rev-vdW-DF2": -1.0, "optB88-vdW": -1.07}, {"member": "bare W(110)", "note": "HfCp₂Me₂ → Hf(C₅H₅)₂Me* + Me*. It's taken to have no barrier, which DFT didn't test."}]}]}